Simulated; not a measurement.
{"property": "how strain changes a point defect's energies", "host": "crystalline InGaZnO4 with Ga and Zn ordered", "formula": "InGaZnO4", "defect": "a vacancy of O paired with a vacancy of O", "symbol": "v_O–v_O", "method": "Plane-wave PAW DFT, in a supercell of 168 sites with one k-point away from Γ, Gaussian smearing of 0.01 eV and no symmetry, at 0 K and without vibrations, dispersion or spin–orbit coupling. Each charge starts from its own lowest site, structure and spin, which a search of many sites, rebonded shapes and random moves had found in r²SCAN and HSE06, without strain and with an older build. HSE06 relaxed the atoms to 0.005 eV/Å without strain, and to 0.01 at each strain of the series. DD-r²SCAN and r²SCAN each moved the atoms again, without strain. Each method has its own lattice and elastic constants, and its cutoff's middle is 510 eV in HSE06, 570 eV in DD-r²SCAN and 570 eV in r²SCAN. DD-r²SCAN is a dielectric-dependent global hybrid on r²SCAN, whose 24.7% of exact exchange is the inverse of r²SCAN's optical permittivity. Each relaxed cell was searched for lower electronic states. A strained one starts from the unstrained structure and magnetic order, so another form may come lower under strain. Dipoles come from the stress less the perfect supercell's, averaged over the defect's own symmetry. Charged formation energies have Kumagai and Oba's correction, with r²SCAN's static permittivity and its slope in the strain. Their dipoles take the band edge's own slope, in place of the program's estimated offset.", "known_error": "Against measurements, and as a share of their mean size, HSE06 missed the volumes of 12 dopants in Si, Ge, GaAs and diamond by 20% on average, the pressure shifts of 16 levels in Si, Ge, GaAs and InP by 19%, and the traceless dipoles of 6 defects in Si and diamond by 26%, with every clear sign right. Most of those levels' shifts are largely the band's own. No other host was checked, and so no oxide or nitride.", "definitions": "Strain and stress are positive in tension. The conventional cell's a lies along x and its b in the plane of x and y, and tensors are listed as xx, yy, zz, yz, xz and xy. The elastic dipole is minus the formation energy's slope in the strain, with the atoms' chemical potentials fixed. The relaxation volume is that energy's slope in the pressure, where 1 Å³ is 6.24 meV/GPa. It's the crystal's change of volume at a fixed number of sites. An atom's listed neighbours are only its nearest, and may leave out bonds that are over about a tenth longer. So these volumes and the series leave out the new site that a vacancy's atom may take elsewhere, which its formation volume and enthalpy would include. A charged defect's values depend on where its electrons go, and have the Fermi level tied to the valence band's top unless they name the conduction band. Where a strain splits either edge, dipoles and slopes take its mean, while the series takes the highest valence state and the lowest conduction one. Under biaxial strain the crystal is a film on the named plane with a free face, and under uniaxial stress a bar along the named direction with free sides, both by linear elasticity. The values hold only for the printed form and its copies under the host's symmetry. Any form on an unlike site or along an unlike bond wasn't strained, though it can lie close in energy and have slopes of the other sign.", "notes": ["By the search it can also take the charge +4, at which it wasn't strained."], "host_crystal": {"space_group": "P2/m", "a_b_c_Å": {"HSE06": [5.751, 3.292, 8.862], "DD-r²SCAN": [5.718, 3.272, 8.774], "r²SCAN": [5.758, 3.296, 8.828]}, "β_in_HSE06_degrees": 103.1, "volume_per_atom_Å3": {"HSE06": 11.67, "DD-r²SCAN": 11.42, "r²SCAN": 11.65}, "bulk_modulus_GPa": {"HSE06": 171, "DD-r²SCAN": 189, "r²SCAN": 176}, "elastic_constants_in_HSE06_GPa": {"C11": 278, "C12": 146, "C13": 133, "C15": 8, "C22": 283, "C23": 132, "C25": -10, "C33": 206, "C35": 2, "C44": 73, "C46": -11, "C55": 71, "C66": 66}, "band_gap_eV": {"HSE06": 3.03, "DD-r²SCAN": 4.2, "r²SCAN": 1.79}, "gap_under_pressure_meV_per_GPa": {"HSE06": 23.1, "DD-r²SCAN": 23.0, "r²SCAN": 19.7}, "dipole_to_add_per_unit_charge_for_the_conduction_band_in_HSE06_eV": [6.1, 8.3, 1.0, 0.0, 0.0, 0.0]}, "states": [{"charge": 2, "net_spin_μB": 0, "structure_in_HSE06": {"point_group_within_0.1_Å": "-1", "in_words": "A site of O, which in the perfect crystal has 4 neighbours at a mean 2.12 Å, is empty, with 2 In at 2.06 to 2.15 Å, 1 Zn at 2.26 Å and 1 In at 2.37 Å from its middle. A second has the same distances. The host's other largest moves are O by 0.37 Å and O by 0.37 Å.", "nearest_atoms_Å": ["In 0.00 -1.57 0.10", "In 0.00 1.57 -0.09", "Zn 0.93 -0.02 3.27", "Zn -0.93 0.02 -3.27", "In -3.05 0.01 0.13", "In 3.05 -0.01 -0.13", "O -0.08 -1.61 3.02", "O 0.08 1.61 -3.02"]}, "elastic_dipole_eV": {"HSE06": [7.7, -8.1, 15.0, 1.1, -1.8, -0.5], "DD-r²SCAN": [7.7, -8.9, 14.7, 1.2, -2.2, -0.5], "r²SCAN": [7.4, -7.1, 14.0, 1.5, -1.7, -0.7]}, "relaxation_volume_Å3": {"HSE06": 7.3, "DD-r²SCAN": 5.9, "r²SCAN": 6.1}, "relaxation_volume_with_the_Fermi_level_at_the_conduction_band_Å3": {"HSE06": 14.7, "DD-r²SCAN": 13.3, "r²SCAN": 12.4}, "slopes_of_the_formation_energy": {"meV_per_%_of_biaxial_strain": {"(0 0 1)": {"HSE06": 199, "DD-r²SCAN": 195, "r²SCAN": 171}}, "meV_per_%_of_strain_under_uniaxial_stress": {"[1 0 0]": {"HSE06": -38, "DD-r²SCAN": -51, "r²SCAN": -43}}}}, {"charge": 0, "net_spin_μB": 0, "structure_in_HSE06": {"point_group_within_0.1_Å": "2/m", "in_words": "A site of O, which in the perfect crystal has 4 neighbours at a mean 2.00 Å, is empty, with 1 Ga at 1.63 Å, 2 Zn at 1.76 to 1.78 Å and 1 Ga at 2.40 Å from its middle. A second has the same distances. The host's other largest moves are Ga by 0.37 Å and Ga by 0.37 Å.", "nearest_atoms_Å": ["Ga 0.63 0.01 1.45", "Ga -0.62 -0.01 -1.47", "Zn -1.79 1.47 1.29", "Zn 1.80 -1.47 -1.31", "Zn -1.81 -1.49 1.28", "Zn 1.82 1.49 -1.30"]}, "elastic_dipole_eV": {"HSE06": [-16.2, -15.1, -7.4, 0.0, 1.0, 0.0], "DD-r²SCAN": [-18.3, -17.0, -7.7, 0.0, 1.1, 0.0], "r²SCAN": [-18.1, -16.9, -8.7, 0.0, 1.0, 0.0]}, "relaxation_volume_Å3": {"HSE06": -10.6, "DD-r²SCAN": -10.9, "r²SCAN": -12.2}, "slopes_of_the_formation_energy": {"meV_per_%_of_biaxial_strain": {"(0 0 1)": {"HSE06": 217, "DD-r²SCAN": 257, "r²SCAN": 243}}, "meV_per_%_of_strain_under_uniaxial_stress": {"[1 0 0]": {"HSE06": 84, "DD-r²SCAN": 94, "r²SCAN": 90}}}}], "levels": [{"transition": "(+2/0)", "notes": ["These charges' lowest forms are different centres, on unlike sites, along unlike axes or with their parts exchanged. So this level and its shifts hold only if the defect can move from one to the other.", "In r²SCAN it lies outside the gap."], "above_the_valence_band_eV": {"HSE06": 2.95, "DD-r²SCAN": 3.44, "r²SCAN": 1.84}, "growth_of_its_distance_from_the_valence_band_meV_per_GPa": {"HSE06": -56, "DD-r²SCAN": -52, "r²SCAN": -57}, "growth_of_its_distance_from_the_conduction_band_meV_per_GPa": {"HSE06": 79, "DD-r²SCAN": 75, "r²SCAN": 77}}], "agreement_of_the_methods": "Each of the defect's volumes and slopes has 3 methods. Of the 9 that aren't close to zero, they agree on every sign, and their range is a median 14% of the largest size. They agree on the order of the charges' volumes.", "series_in_HSE06": {"hydrostatic_pressure": {"volume_change_%": [-1.5, 0.0, 1.5], "pressure_GPa": [2.68, 0.0, -2.45], "band_gap_eV": [3.092, 3.032, 2.974], "charge_+2": {"change_in_formation_energy_meV": [97, 0, -120], "the_same_at_the_conduction_band_meV": [216, 0, -237], "mean_distance_from_an_empty_site_of_O_to_its_neighbours_Å": [2.186, 2.21, 2.234]}, "charge_0": {"change_in_formation_energy_meV": [-184, 0, 157], "mean_distance_from_an_empty_site_of_O_to_its_neighbours_Å": [1.866, 1.892, 1.92]}, "(+2/0)_between_different_centres_above_the_valence_band_eV": [2.809, 2.95, 3.088], "notes": ["At +1.5%, (+2/0) lies in the conduction band, so the charge 0 isn't stable in the gap there, though the supercell holds it."]}, "biaxial_strain_on_(0 0 1)": {"strain_%": [-2.0, -1.0, 0.0, 1.0, 2.0], "stress_GPa": [-5.47, -2.64, 0.0, 2.47, 4.77], "volume_change_per_unit_strain": 0.71, "band_gap_eV": [3.303, 3.166, 3.032, 2.904, 2.783], "rise_of_the_valence_top_beyond_its_mean_slope_meV": [0, 0, 0, -1, -5], "charge_+2": {"change_in_formation_energy_meV": [-449, -210, 0, 169, 289], "the_same_at_the_conduction_band_meV": [92, 57, 0, -88, -210], "mean_distance_from_an_empty_site_of_O_to_its_neighbours_Å": [2.209, 2.208, 2.21, 2.214, 2.219]}, "charge_0": {"change_in_formation_energy_meV": [-532, -240, 0, 195, 349], "mean_distance_from_an_empty_site_of_O_to_its_neighbours_Å": [1.889, 1.889, 1.892, 1.898, 1.906]}, "(+2/0)_between_different_centres_above_the_valence_band_eV": [2.908, 2.934, 2.95, 2.962, 2.98], "notes": ["At +1% and +2%, (+2/0) lies in the conduction band, so the charge 0 isn't stable in the gap there, though the supercell holds it."]}, "uniaxial_stress_along_[1 0 0]": {"strain_%": [-1.0, 0.0, 1.0], "stress_GPa": [-1.73, 0.0, 1.7], "volume_change_per_unit_strain": 0.24, "band_gap_eV": [3.063, 3.032, 3.002], "charge_+2": {"change_in_formation_energy_meV": [33, 0, -47], "the_same_at_the_conduction_band_meV": [94, 0, -108], "mean_distance_from_an_empty_site_of_O_to_its_neighbours_Å": [2.21, 2.21, 2.211]}, "charge_0": {"change_in_formation_energy_meV": [-87, 0, 80], "mean_distance_from_an_empty_site_of_O_to_its_neighbours_Å": [1.891, 1.892, 1.894]}, "(+2/0)_between_different_centres_above_the_valence_band_eV": [2.89, 2.95, 3.013], "notes": ["At +1%, (+2/0) lies in the conduction band, so the charge 0 isn't stable in the gap there, though the supercell holds it."]}}, "run_times": ["HSE06 relaxation and search for lower states of the perfect supercell, in the DFT code (168 atoms): 39 s on one H100.", "HSE06 relaxation and search for lower states, in the DFT code, 2 runs (166 atoms): 32 to 33 s each on one H200.", "HSE06 relaxations and searches for lower states under strain of the perfect supercell, in the DFT code, 3 runs (168 atoms): 62 to 110 s each on one H200.", "HSE06 relaxations and searches for lower states under strain, in the DFT code, 2 runs (166 atoms): 187 to 212 s each on one H200.", "DD-r²SCAN relaxation and search for lower states of the perfect supercell, in the DFT code (168 atoms): 48 s on one H200.", "DD-r²SCAN relaxation and search for lower states, in the DFT code, 2 runs (166 atoms): 41 to 54 s each on one H200.", "r²SCAN relaxation and search for lower states of the perfect supercell, in the DFT code (168 atoms): 88 s on 16 vCPUs (AMD EPYC).", "r²SCAN relaxation and search for lower states, in the DFT code, 2 runs (166 atoms): 118 to 122 s each on 16 vCPUs (AMD EPYC)."]}